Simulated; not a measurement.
{"film": "amorphous In–Ga–Zn oxide (In:Ga:Zn = 3:2:1)", "defect": "an oxygen vacancy", "series": "Oxygen vacancies in amorphous In–Ga–Zn oxide (In:Ga:Zn = 3:2:1), from site to site", "method": "Plane-wave PAW DFT in our DFT code, at the one k-point (¼, ¼, ¼) and at the film's own fixed lattice. r²SCAN found the structures, with the middle of a smooth cutoff at 330 eV in the searches and then at 540 eV. HSE06, DD-PBE0 and HISS are single points at those structures, at 510 eV. DD-PBE0 has 1/ε∞ = 0.267 of exact exchange, by the film's calculated ε∞, and HISS is a double range-separated hybrid. An even number of electrons was relaxed without spin, and then tested for a lower magnetic state in r²SCAN, but in the hybrids only at saddles with a narrow gap. \"HSE06, relaxed\" is no single point, but has each structure converged again in HSE06. At each charge DFT relaxed starting structures about the site, and for a full shell that stayed there a learned potential proposed more. The lowest form at the site was taken, which needn't be the lowest in the cell. Where hops were searched, it then settled, step by step, into any lower minimum that it reaches with its electrons kept, either over less than 0.2 eV or, if that minimum is no hop away, by a way no higher than its lowest hop. Values are for the settled form unless they say otherwise. A vacancy lies at that O site of the perfect film which is left over when all O are matched to those by the least movement, so it can move while trapped electrons stay on some of the same metals. An ionised one often settles at another site, and its main level then includes that move. Annealing, which wasn't done, would let an ionised one find lower sites and the glass close up further about it, and so raise its levels. A hop moves an O or H by over 1.5 Å to another site, or changes what an H is bonded to. It keeps any trapped electrons at every minimum and saddle on its way, and in r²SCAN has a barrier back of at least 0.15 eV. Its barrier is r²SCAN's highest saddle over the start, with no zero-point energy or correction for images. Where it has several, those within 0.1 eV of that one were tested too, and some lower ones, as where its prefactor is large. Its rate adds the waiting time over any of them that lengthens the wait by a quarter or more in some method. An untested one may still be the slowest. A rate is along that one way, and counts no time in any minimum but the start. A hop's end may fall further. A single hop may be undone, so these aren't the activation energies of diffusion. Climbing-image nudged elastic bands (NEBs) ran towards the likeliest neighbouring minima. A saddle was sought at each hump, and any that converged was relaxed down both sides, until saddles, or NEBs with no hump, joined the two ends, or a few rounds had run. The lowest hops found are given, with each sort of end in turn. Rates are from harmonic transition-state theory with quantum modes and no thermal expansion, times Skodje and Truhlar's tunnelling factor for a parabolic barrier. A prefactor is one saddle's rate divided by exp(−barrier/kT), so it includes the zero-point energy, which the barrier leaves out. Every method's rate has r²SCAN's prefactor, in which any other mode within 15 cm⁻¹ of zero counts as 15. The modes are the whole cell's, at the lower cutoff. Structures and charges are r²SCAN's. In, Ga and Zn count as bonded to O within 2.65, 2.35 and 2.5 Å, and to H within 2.45, 2.2 and 2.25. A bond to O is broken or made if it passes that by 0.15 Å on both sides. Coordinates are in Å from the O, the vacant site, the H or the middle of two H.", "film's_making": "The film is modelled by 8 cubic, periodic and stoichiometric cells of 174 atoms, with no surface and no hydrogen of their own. A learned potential cooled each from a melt, at 10 K/ps from 1,900 to 700 K, at no pressure. r²SCAN relaxed the cells to zero pressure, though a cube keeps a shear stress of about 1 GPa, and aged them: it put a vacancy (neutral, and +2) or a proton at each O, or a hydride beside each metal atom, relaxed, undid that and relaxed again, and kept any form that was over 0.04 eV lower with no O–O or metal–metal bond. A wider search can still find lower ones. A sputtered or ALD film isn't made so, and its structure may differ.", "known_errors": "At 34 sites r²SCAN's search was repeated with twice the effort and another seed. Of their 50 lowest barriers, 37 stayed within 0.05 eV. The rest moved by a median of 24%, and three several-fold, mostly as the defect began in another form. At the full cutoff and with opposite finite differences, 12 hops' r²SCAN prefactors moved by 0.08 of a decade (root mean square; 20%), but the harmonic approximation itself wasn't tested. Converged again in cells eight times as large, in r²SCAN at the lower cutoff, 61 barriers moved by 0.10 eV (root mean square; 12% of their mean), and most where the defect rearranges the film widely. Nine more had saddles whose filled level lay over r²SCAN's conduction edge or within 0.3 eV of it, and at least four of those ionised. Even with their electrons kept at the defect, the nine fell by 25% on average (17% in HSE06 at those structures), and two by over 75%. At the same structures, 31 r²SCAN barriers differed in VASP by 0.05 eV (root mean square; 6%). Against the RPA at the same structures, 36 barriers of defects with H were on average 12% lower in r²SCAN, and 7 to 8% in HSE06 and DD-PBE0, while HISS's scattered by 12%. For 24 of bare vacancies, the root mean square difference was 5% in HSE06 and DD-PBE0, 10% in r²SCAN and 14% in HISS. ", "lab_check": "We found no measured barrier or rate that is known to be this defect's, so these values are unchecked. Models of films' anneals and transistors' drift that were built on like calculations have missed their tests against measurements.", "cell": {"atoms": "In36 Ga24 Zn12 O102", "side_Å": 13.03, "film's_density_g/cm³": 6.15}, "site": "cell 4, site 167 (In2GaZn), an O that was chosen at random, apart from its cell's others", "charges": [{"charge": "+2", "start": {"vacant_O_site_in_the_perfect_film": {"its_metals_(and_how_many_O_each_has)": "Ga at 1.91 Å (5 O), In at 2.17 Å (5 O), In at 2.21 Å (5 O), Zn at 2.24 Å (5 O)", "Bader_charge_e": -1.3, "electron's_potential_energy_over_the_mean_at_O_eV": -0.04}}, "search": "13 relaxations at neighbouring places, 25 NEBs and 25 saddles", "hops": [{"hop": "the vacancy moves", "saddles_on_the_way": 1, "film's_change": {"furthest_move": "O by 1.91 Å", "move_over_0.5_Å": "4 O and 1 In", "bonds_broken": "4 In–O and 1 Zn–O", "bonds_made": "2 In–O and 1 Zn–O"}, "saddle": {"its_unstable_mode_moves_most": "O", "moving_O's_metals": "In at 2.06 Å (5 O), Zn at 2.08 Å (5 O), In at 2.15 Å (6 O), In at 2.64 Å (6 O)", "atoms_within_3.5_Å_of_the_moving_O_xyz": "O 0.00 0.00 0.00; In 0.56 -1.53 1.26; Zn -1.46 -1.24 -0.83; In 1.34 1.66 0.26; In -1.71 1.00 1.75; O -1.42 0.20 -2.25; O -0.50 2.53 0.91; O -0.70 -0.62 2.67; O -0.34 -2.82 -0.03; O 0.68 2.17 -1.76; In 0.57 0.06 -2.84; O -2.86 -0.84 0.64; O 2.50 -1.72 -0.37; In -1.39 2.55 -1.10; O 3.25 0.92 -0.02", "imaginary_wavenumber_cm⁻¹": 81}, "end": {"metals_about_the_emptied_site": "In3Zn"}, "end_over_the_start_eV": {"r²SCAN": -0.31, "HSE06": -0.41, "DD-PBE0": -0.41, "HISS": -0.52, "HSE06, relaxed": -0.36}, "barrier_eV": {"r²SCAN": 0.41, "HSE06": 0.44, "DD-PBE0": 0.45, "HISS": 0.53, "HSE06, relaxed": 0.48}, "barrier's_range_across_methods": {"eV": 0.11, "percent_of_their_mean": 24}, "zero-point_change_eV": -0.01, "rates": {"100 °C": {"prefactor_THz": 2.2, "log10_of_the_rate_per_second": {"r²SCAN": 6.8, "HSE06": 6.5, "DD-PBE0": 6.3, "HISS": 5.2, "HSE06, relaxed": 5.8}, "range_in_decades": 1.5}, "250 °C": {"prefactor_THz": 2.1, "log10_of_the_rate_per_second": {"r²SCAN": 8.3, "HSE06": 8.1, "DD-PBE0": 8.0, "HISS": 7.3, "HSE06, relaxed": 7.7}, "range_in_decades": 1.1}, "400 °C": {"prefactor_THz": 2.0, "log10_of_the_rate_per_second": {"r²SCAN": 9.2, "HSE06": 9.1, "DD-PBE0": 9.0, "HISS": 8.4, "HSE06, relaxed": 8.7}, "range_in_decades": 0.8}}}, {"hop": "the vacancy moves", "saddles_on_the_way": 2, "at_the_highest": "a rearrangement on the way", "film's_change": {"furthest_move": "O by 3.07 Å", "move_over_0.5_Å": "2 O, 2 In, 1 Zn and 1 Ga", "bonds_broken": "4 In–O and 2 Zn–O", "bonds_made": "3 In–O, 1 Ga–O and 1 Zn–O"}, "saddle": {"its_unstable_mode_moves_most": "In", "moving_O's_metals": "Zn at 2.01 Å (5 O), In at 2.02 Å (4 O), In at 2.17 Å (5 O)", "atoms_within_3.5_Å_of_the_moving_O_xyz": "O 0.00 0.00 0.00; Zn 0.07 -2.01 0.01; In 1.42 1.17 -0.84; In -2.12 0.06 -0.46; O -1.40 -1.96 1.29; O -1.65 -1.66 -1.61; O -1.61 1.61 -1.86; Ga 0.26 2.19 2.01; O 0.91 2.84 0.39; Zn -0.51 -1.20 2.81; O 1.88 -2.49 0.65; O -0.24 0.88 3.17; O 3.33 1.03 -0.12", "imaginary_wavenumber_cm⁻¹": 25}, "end": {"metals_about_the_emptied_site": "In3Zn"}, "end_over_the_start_eV": {"r²SCAN": 0.21, "HSE06": 0.11, "DD-PBE0": 0.1, "HISS": 0.01, "HSE06, relaxed": 0.16}, "barrier_eV": {"r²SCAN": 0.59, "HSE06": 0.52, "DD-PBE0": 0.52, "HISS": 0.44}, "barrier's_range_across_methods": {"eV": 0.15, "percent_of_their_mean": 30}, "zero-point_change_eV": 0.04, "other_saddles_that_slow_it": [{"over_r²SCAN's_highest_eV": {"r²SCAN": -0.03, "HSE06": 0.08, "DD-PBE0": 0.09, "HISS": 0.17}, "imaginary_wavenumber_cm⁻¹": 40, "zero-point_change_eV": 0.0, "prefactor_THz": {"100 °C": 7.0, "250 °C": 7.7, "400 °C": 8.0}}], "rates": {"100 °C": {"prefactor_THz": 0.45, "log10_of_the_rate_per_second": {"r²SCAN": 3.6, "HSE06": 4.4, "DD-PBE0": 4.4, "HISS": 4.6}, "range_in_decades": 1.0}, "250 °C": {"prefactor_THz": 0.57, "log10_of_the_rate_per_second": {"r²SCAN": 6.0, "HSE06": 6.6, "DD-PBE0": 6.6, "HISS": 6.9}, "range_in_decades": 0.9}, "400 °C": {"prefactor_THz": 0.63, "log10_of_the_rate_per_second": {"r²SCAN": 7.3, "HSE06": 7.8, "DD-PBE0": 7.8, "HISS": 8.1}, "range_in_decades": 0.8}}, "notes": ["At the saddle, a run in relaxed HSE06 failed.", "Its rates count the other saddle given too, while the barrier and the prefactor beside them are those of r²SCAN's highest alone. A height over it is from single points at both saddles, as the search left them, with spin tested only at a narrow gap."]}, {"hop": "the vacancy moves", "saddles_on_the_way": 2, "film's_change": {"furthest_move": "O by 3.47 Å", "move_over_0.5_Å": "4 O, 1 In, 3 Zn and 2 Ga", "bonds_broken": "2 In–O, 2 Ga–O and 4 Zn–O", "bonds_made": "4 In–O, 2 Ga–O and 1 Zn–O"}, "saddle": {"its_unstable_mode_moves_most": "O", "moving_O's_metals": "Zn at 1.91 Å (4 O), In at 2.12 Å (5 O)", "atoms_within_3.5_Å_of_the_moving_O_xyz": "O 0.00 0.00 0.00; Zn -0.90 -1.42 -0.91; In 0.49 1.44 -1.48; Zn -1.50 -0.55 1.99; Zn 1.78 -1.01 1.70; O -2.47 -1.29 0.49; O 0.24 -0.89 2.79; O -0.17 0.12 -3.01; O 2.45 1.64 -0.82; Ga -0.78 2.68 1.39; O -1.27 1.41 2.55; O -0.08 3.23 -0.24; O 1.24 2.31 1.91; Ga 2.73 1.71 0.98", "imaginary_wavenumber_cm⁻¹": 104}, "end": {"metals_about_the_emptied_site": "GaZn2"}, "end_over_the_start_eV": {"r²SCAN": -0.26, "HSE06": -0.33, "DD-PBE0": -0.36, "HISS": -0.56, "HSE06, relaxed": -0.27}, "barrier_eV": {"r²SCAN": 1.25, "HSE06": 1.28, "DD-PBE0": 1.28, "HISS": 1.34, "HSE06, relaxed": 1.33}, "barrier's_range_across_methods": {"eV": 0.09, "percent_of_their_mean": 7}, "zero-point_change_eV": -0.01, "other_saddles_that_slow_it": [{"over_r²SCAN's_highest_eV": {"r²SCAN": -0.04, "HSE06": 0.06, "DD-PBE0": 0.08, "HISS": 0.15}, "imaginary_wavenumber_cm⁻¹": 118, "zero-point_change_eV": -0.05, "prefactor_THz": {"100 °C": 32.0, "250 °C": 28.0, "400 °C": 26.0}}], "rates": {"100 °C": {"prefactor_THz": 8.5, "log10_of_the_rate_per_second": {"r²SCAN": -4.0, "HSE06": -4.8, "DD-PBE0": -5.0, "HISS": -6.7, "HSE06, relaxed": -5.5}, "range_in_decades": 2.7}, "250 °C": {"prefactor_THz": 8.3, "log10_of_the_rate_per_second": {"r²SCAN": 0.8, "HSE06": 0.2, "DD-PBE0": 0.1, "HISS": -1.0, "HSE06, relaxed": -0.2}, "range_in_decades": 1.8}, "400 °C": {"prefactor_THz": 8.2, "log10_of_the_rate_per_second": {"r²SCAN": 3.5, "HSE06": 3.0, "DD-PBE0": 3.0, "HISS": 2.2, "HSE06, relaxed": 2.7}, "range_in_decades": 1.3}}, "notes": ["Its rates count the other saddle given too, while the barrier and the prefactor beside them are those of r²SCAN's highest alone. A height over it is from single points at both saddles, as the search left them, with spin tested only at a narrow gap. Relaxed HSE06 takes HSE06's."]}]}, {"charge": "0", "start": {"vacant_O_site_in_the_perfect_film": {"its_metals_(and_how_many_O_each_has)": "Ga at 1.91 Å (5 O), In at 2.17 Å (5 O), In at 2.21 Å (5 O), Zn at 2.24 Å (5 O)", "Bader_charge_e": -1.3, "electron's_potential_energy_over_the_mean_at_O_eV": -0.04}, "trapped_electrons": {"of_the_highest_filled_level": "Ga with 3 O has 24% (and gains 0.75 e), In with 4 O has 14% (and gains 0.39 e)", "closest_of_those_metals": "Ga–In at 2.68 Å, against 3.43 in the perfect film"}}, "search": "14 relaxations at neighbouring places, 13 NEBs and 20 saddles", "ionising": "It can give electrons to the conduction band. In r²SCAN the lowest such way found has its top 0.30 eV over the start. That is only an upper bound, and has no rate, since the band lies well over its true edge at this k-point.", "hops": "None with a converged saddle and its electrons trapped all the way was found within about 3.5 eV, which doesn't show that there is none."}], "note_on_the_runs": "A run of rough relaxations has up to four, with the time of all and the steps of the longest.", "run_times": ["rough r²SCAN relaxations of a search, in our DFT code, 8 runs (173 atoms): 81 to 370 s each on 8 vCPUs (AMD EPYC, Intel Xeon).", "rough r²SCAN bands, with their saddles and descents, in our DFT code, 38 runs (173 atoms): 200 to 2,137 s each on 8 vCPUs (AMD EPYC, Intel Xeon).", "r²SCAN saddle search and single point, in our DFT code, 4 runs (173 atoms): 185 to 516 s each on 8 vCPUs (AMD EPYC, Intel Xeon).", "single points in HSE06, DD-PBE0, HISS, with the search for lower states, in our DFT code, 6 runs (173 atoms): 37 to 47 s each on one H200.", "HSE06 saddle search and single point, in our DFT code, 2 runs (173 atoms): 27 to 29 s each on one H200.", "r²SCAN relaxation and single point, in our DFT code, 3 runs (173 atoms): 169 to 288 s each on 8 vCPUs (AMD EPYC).", "HSE06 relaxation and single point, in our DFT code, 3 runs (173 atoms): 19 to 20 s each on one H200.", "the whole cell's rough r²SCAN force constants, by finite differences, in our DFT code, 4 runs (173 atoms): 173 to 179 s each on one H200.", "the whole cell's rough r²SCAN force constants, by finite differences, in our DFT code, 2 runs (173 atoms): 209 to 227 s each on one H100.", "single points in r²SCAN, HSE06, DD-PBE0, HISS, with the search for lower states, in our DFT code, 4 runs (173 atoms): 42 to 71 s each on one H100."]}